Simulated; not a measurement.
{"reaction": "Al(CH3)(OH)Cl + H2O → Al(OH)2Cl + CH4", "what": "Protolysis in the gas: the OH of H2O takes the place of CH3 on Al, and that leaves with its H.", "about": "One reaction of two uncharged molecules in the gas. The first is a precursor for atomic layer or chemical vapour deposition, a fragment of one or the product of its earlier exchanges, and the other a co-reactant, etchant, by-product or radical that it may meet. Such reactions run where doses overlap, and are only analogues of those on a surface. The reaction was listed by rule, so the same pair may react faster in another way, and its molecules may never have been made. Each is taken as a monomer, though some, such as BH3 and many of Al's, dimerise. Formulas show which atoms are joined, and no multiple bonds.", "method": {"program": "PySCF 2.15.1, in Gaussian basis sets with density fitting. Elements beyond Kr have scalar-relativistic core potentials, and lighter ones no relativity.", "search": "The learned potential OrbMol-v2 searched each molecule's shapes, conformers and spins. It sought the path from random guesses with the bonds half made, and by drawing the free molecules together, and followed each saddle down on both sides. Isomers of one complex are taken to interconvert freely.", "structures": "The lowest few forms of each molecule and the lowest path's saddles were relaxed in ωB97X-D3(BJ), in def2-TZVP with def2-SVP on C and H. So were that path's intermediates, and the reactants' complex and the deepest one where the potential binds them by over 34 kJ/mol, in one whole spin. That functional also gave the harmonic vibrations (by finite differences), the dipoles, the Mayer bond orders and the Hirshfeld charges, whose free atoms are spherical, spin-restricted Hartree–Fock ones.", "energies": "Single points on those structures in def2-TZVPD, with no counterpoise correction. ωB97M-V is the main method, and each molecule has the spin that is lowest in it. Open shells are unrestricted, and so is a singlet saddle, pair's complex or molecule with a partly filled d shell, where ωB97X-D3(BJ) finds that lower. Those states were tested for stability only in that functional, from which the others start. The d⁰ molecules of Cr, Ru and Os were tested too, unless a doubt says otherwise, but are taken as open shells only where all four functionals prefer that by 8 kJ/mol or more, since exact exchange favours it. Other singlet molecules are restricted and untested. r²SCAN has no exact exchange, and usually puts barriers too low. Spin–orbit coupling is left out, but for the levels of free O, OH and halogen atoms, which are from separate first-order PBE0 runs in our DFT code.", "CCSD(T)": "On restricted Hartree–Fock orbitals with a frozen core, in def2-TZVPP, plus MP2's change on going to def2-QZVPP. It isn't extrapolated to a complete basis. Transition metals' outer s and p shells, and the d shells of Ga to Br and In to I, are correlated in these valence bases with no counterpoise correction, which overbinds their saddles and complexes (by up to 26 kJ/mol, or 39%, in a few tests in MP2).", "thermal_terms": "Ideal gases at 1 bar, of rigid rotors with unscaled harmonic vibrations, each in one conformer. The entropy of modes under about 100 cm⁻¹ is damped by Grimme's formula. All the methods share these terms.", "rates": "Transition-state theory from the free reactants over each saddle, with Eckart's tunnelling. That is in series with their meeting, as hard spheres 5 Å across, and with the products' parting, by detailed balance with such a meeting (or for a single product, with its falling apart at kT/h). They're forward rates, in the limit of high pressure, with any complex in a steady state. An error of 10 kJ/mol changes one eightfold at 300 °C. The shared entropies' error can be tenfold too, and isn't in the spread."}, "known_errors": ["Against measurements on small molecules, ωB97M-V missed three of our five marks. Its reaction enthalpies are off by 7 kJ/mol on average (8%) in 27 cases with no transition metal, which passed, and by 20 (24%) in 14 with one, which missed. Its 16 rates of abstraction are off threefold on average, which passed. Its 12 other rates are off twentyfold, and their changes between like cases by 106%, which missed. The worst are its only two of transition metals: Ti(NMe2)4 with NH3 is ten million times too slow, for no known reason, and Fe(CO)4 with H2, which changes spin, 20,000 times too fast. Its 20 activation energies are off by 7 kJ/mol (42%), which missed. In that order CCSD(T), which lacks that Ti case, is off by 6%, 16%, elevenfold, eightfold and 21%. Four more cases have no calculated rate. Nearly all the rates are of silanes and germanes, and none is of Mo, W, Ru, Rh or Ir, nor of an exchange between centres, a silylation, an addition to an oxo or a transfer of O.", "In 47 random cases with a rate, most of them small, a separate search from other random starts gave one over ten times higher in 1 (2%), by 300,000 times, and over ten times lower in 2.", "DFT refines only the potential's lowest saddle for a stage, unless that fails. "], "molecules": {"Al(CH3)(OH)Cl": {"spin": "singlet", "reacting_bonds": ["Al–C 1.93 Å, order 1.13"], "charges_e": ["Al +0.61"], "dipole_D": 0.76, "symmetry_number": 1}, "H2O": {"spin": "singlet", "reacting_bonds": ["H–O 0.96 Å, order 1.00"], "dipole_D": 2.05, "symmetry_number": 2}, "Al(OH)2Cl": {"spin": "singlet", "reacting_bonds": ["Al–O 1.68 Å, order 1.26"], "charges_e": ["Al +0.67"], "dipole_D": 1.82, "symmetry_number": 1}, "CH4": {"spin": "singlet", "reacting_bonds": ["H–C 1.10 Å, order 1.00"], "dipole_D": 0.0, "symmetry_number": 12}}, "reaction_enthalpy_at_298_K_kJ_mol": {"ωB97M-V": -123.3, "PW6B95-D3(BJ)": -125.4, "PBE0-D3(BJ)": -117.7, "r²SCAN-D4": -128.7, "CCSD(T)": -127.5, "range": "11.0 kJ/mol, 9% of their mean size", "signs": "agree"}, "of_which_zero_point_kJ_mol": 3.8, "reaction_entropy_at_298_K_J_mol_K": -18.8, "ωB97M-V_reaction_free_energy_at_1_bar_kJ_mol": {"100 °C": -116.6, "200 °C": -115.1, "300 °C": -113.5, "400 °C": -112.0}, "paths": [{"whole_spin": "singlet", "tries": 264, "path": "The lowest found. A lower one may exist.", "stages": [{"saddle_between": "the reactants' complex and the products' complex, by descents in DFT", "imaginary_mode_cm-1": "1314i", "enthalpy_over_the_free_reactants_at_298_K_kJ_mol": {"ωB97M-V": -5.6, "PW6B95-D3(BJ)": -5.4, "PBE0-D3(BJ)": -14.7, "r²SCAN-D4": -25.6, "CCSD(T)": -1.9, "range": "23.7 kJ/mol, 223% of their mean size", "signs": "too near zero to tell"}, "of_which_zero_point_kJ_mol": -0.7, "entropy_at_298_K_J_mol_K": -151.4, "parting": ["Al–C 2.09 Å, order 0.71", "H–O 1.21 Å, order 0.46"], "forming": ["Al–O 1.84 Å, order 0.73", "H–C 1.47 Å, order 0.38"], "other_bonds_between_the_two": ["Al–H 1.79 Å, order 0.15"], "charge_on_the_first_reactants_atoms_e": -0.05, "structure_Å": "Al 0.00 0.00 0.00; C -0.82 1.81 0.66; H -0.12 1.81 1.51; H -0.52 2.60 -0.04; H -1.78 2.10 1.10; Cl 1.48 0.35 -1.46; O 0.31 -1.10 1.26; H 1.16 -1.52 1.40; O -1.71 -0.27 -0.62; H -2.25 -0.96 -0.21; H -1.62 0.75 0.02"}], "lowest_complexes_found": [{"what": "the reactants' complex", "enthalpy_over_the_free_reactants_at_298_K_kJ_mol": {"ωB97M-V": -87.7, "PW6B95-D3(BJ)": -85.6, "PBE0-D3(BJ)": -86.5, "r²SCAN-D4": -90.5, "range": "4.9 kJ/mol, 6% of their mean size", "signs": "agree"}, "entropy_at_298_K_J_mol_K": -134.7, "parting": ["Al–C 1.94 Å, order 1.09", "H–O 0.97 Å, order 0.93"], "forming": ["Al–O 1.98 Å, order 0.52", "H–C 3.79 Å, order 0.00"], "charge_on_the_first_reactants_atoms_e": -0.27}]}], "rates": {"°C": [100, 200, 300, 400], "log10_rate_constant_cm3_per_molecule_and_s": {"ωB97M-V": [-13.5, -13.5, -13.5, -13.4], "PW6B95-D3(BJ)": [-13.9, -13.8, -13.8, -13.7], "PBE0-D3(BJ)": [-12.3, -12.5, -12.6, -12.7], "r²SCAN-D4": [-10.7, -11.3, -11.6, -11.8], "CCSD(T)": [-13.9, -13.8, -13.7, -13.6], "range": [3.2, 2.5, 2.2, 1.9]}, "ωB97M-V_log10_chance_per_collision": [-4.3, -4.3, -4.3, -4.3], "ωB97M-V_limited_at_300_°C_by": "a saddle", "ωB97M-V_tunnelling_factor_at_the_highest_saddle": [1.0, 1.0, 1.0, 1.0]}, "run_times": ["search over shapes, conformers and spins, with the learned potential OrbMol-v2, 4 runs (3 to 8 atoms): 9 to 30 s each on 4 vCPUs (AMD EPYC, Intel Xeon).", "ωB97X-D3(BJ) relaxations and vibrations, and single points in four functionals, in PySCF, 4 runs (3 to 8 atoms): 15 to 240 s each on 4 vCPUs (AMD EPYC, Intel Xeon).", "search for a reaction's path, with the learned potential OrbMol-v2, 2 runs (11 atoms): 254 to 505 s each on 16 vCPUs (AMD EPYC).", "ωB97X-D3(BJ) saddle search and vibrations, and single points in four functionals, in PySCF (11 atoms): 959 s on 8 vCPUs (AMD EPYC).", "ωB97X-D3(BJ) relaxation of a complex, its vibrations, and single points in four functionals, in PySCF (11 atoms): 284 s on 8 vCPUs (Intel Xeon).", "CCSD(T) in a triple-zeta basis, and MP2 in that and a quadruple-zeta one, in PySCF, 2 runs (8 to 11 atoms): 75 to 530 s each on 8 vCPUs (AMD EPYC).", "CCSD(T) in a triple-zeta basis, and MP2 in that and a quadruple-zeta one, in PySCF, 3 runs (3 to 6 atoms): 5 to 182 s each on 4 vCPUs (AMD EPYC)."]}